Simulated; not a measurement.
{"property": "segregation of a dopant, solute or vacancy to a planar fault", "host": "Ge", "host_structure": "diamond-cubic", "fault": "extrinsic stacking fault on (1 1 1)", "guest": "B on a site of Ge, neutral, with its carrier, as in a heavily doped crystal", "series": ["Guests on sites of Ge at the extrinsic stacking fault on (1 1 1) in diamond-cubic Ge"], "definition": "A segregation energy is that of the cell with the guest at a site, less that with it at the reference, 11.1 Å from the fault's middle. A negative one means that the fault binds the guest. The record is for this charge alone, which needn't be the stable one. The dopant's carrier stays in the cell, at 2.6×10²⁰ per cm³, so a shallow one stands for a heavily doped crystal, and not for a lone neutral dopant.", "method": "r²SCAN in VASP 6.6.1, with plane waves and PAW, in a fixed periodic cell of 168 sites, in which the faults lie 23 Å apart and the guest 13.9 Å from its images. The learned potential PET-MAD, which knows no charge, relaxed 24 starts, with the guest or its neighbours pushed off each site. r²SCAN relaxed every atom, from each ideal site, shaken and without symmetry. It took the PAW files Ge and B, and our own optimiser moved the atoms. Any Bader charges are critic2's, on VASP's grid, and any moments are within the PAW spheres. The plane waves had a cutoff of 400 eV, with Gaussian smearing of 0.05 eV, and energies are taken to zero width. It was relaxed on 3×3×1 k-points, and its energy is on 5×5×2. Each final structure was run with and without spin, on the coarser mesh, unless it had closed shells and a gap of over 0.4 eV, and the lower state kept. HSE06 and PBEsol repeated the main sites as single points on r²SCAN's structures, at 400 and 400 eV. The structures were scaled by 1.004 for PBEsol, which brings the pure host to that functional's own volume. HSE06 began from r²SCAN's spin, at the one k-point (¼, ¼, ¼) and with a coarser grid for the orbitals, and its energies add r²SCAN's change from those to its own mesh and grid. There is no spin–orbit coupling, and no vibration or temperature. Neighbours are listed out to 3.00 Å, or to 1.22 times the nearest one's distance if that is more. The clean fault's and the perfect crystal's values are from smaller cells, with their own meshes and cutoffs.", "known_errors": "No segregation energy has been checked against a measurement. Wider or longer cells moved ten guests' energies by 0.003 eV (3%) on average, and at most by 0.019. A search with about three times the starts, and harder shakes, changed one of 32 cases drawn at random by over 0.01 eV: an interstitial H, by 0.08. None of those guests had a lone pair. Any checks and tests that are quoted were made in another program, our DFT code, on like cells. On 33 cases in semiconductors, the two programs' segregation energies differed on average by 0.005 eV (2%) in r²SCAN and 0.004 (2%) in HSE06, and at most by 0.04 of 1.5 eV.", "doubts": ["Some of these results are doubtful; see the notes after them."], "segregation_energy_on_the_site_nearest_the_fault's_middle_eV": {"r2SCAN": 0.003, "HSE06": -0.006, "PBEsol": 0.002}, "agreement": "Every method is within 0.01 of zero.", "sites": [{"height_ang": -1.23, "segregation_energy_eV": {"r2SCAN": 0.003, "HSE06": -0.006, "PBEsol": 0.002}, "r2SCAN": {"without_the_guest": {"stacking": "cubic", "neighbours_ang": "4 Ge at 2.459"}, "neighbours_ang": "1 Ge at 2.148, 3 Ge at 2.157", "move_off_the_site_ang": 0.0, "bader_charge_e": -0.3, "segregation_on_the_coarser_mesh_eV": 0.014}}, {"height_ang": -2.05, "segregation_energy_eV": {"r2SCAN": 0.05, "HSE06": 0.037, "PBEsol": 0.047}, "r2SCAN": {"without_the_guest": {"stacking": "hexagonal", "neighbours_ang": "3 Ge at 2.460, 1 Ge at 2.480"}, "neighbours_ang": "3 Ge at 2.155, 1 Ge at 2.176", "move_off_the_site_ang": 0.0, "bader_charge_e": -0.3, "segregation_on_the_coarser_mesh_eV": 0.06}}, {"height_ang": -4.53, "segregation_energy_eV": {"r2SCAN": 0.056}, "r2SCAN": {"without_the_guest": {"stacking": "hexagonal", "neighbours_ang": "3 Ge at 2.460, 1 Ge at 2.480"}, "neighbours_ang": "3 Ge at 2.156, 1 Ge at 2.176", "move_off_the_site_ang": 0.0, "bader_charge_e": -0.3, "segregation_on_the_coarser_mesh_eV": 0.062}}, {"height_ang": -5.35, "segregation_energy_eV": {"r2SCAN": 0.008}, "r2SCAN": {"without_the_guest": {"stacking": "cubic", "neighbours_ang": "4 Ge at 2.460"}, "neighbours_ang": "1 Ge at 2.149, 3 Ge at 2.157", "move_off_the_site_ang": 0.0, "bader_charge_e": -0.3, "segregation_on_the_coarser_mesh_eV": 0.013}}, {"height_ang": -8.63, "segregation_energy_eV": {"r2SCAN": -0.003}, "r2SCAN": {"without_the_guest": {"stacking": "cubic", "neighbours_ang": "4 Ge at 2.460"}, "neighbours_ang": "1 Ge at 2.151, 3 Ge at 2.158", "move_off_the_site_ang": 0.01, "bader_charge_e": -0.3, "segregation_on_the_coarser_mesh_eV": -0.006}}, {"height_ang": -11.09, "role": "the reference", "stands_at_eV": 0.0, "r2SCAN": {"without_the_guest": {"stacking": "cubic", "neighbours_ang": "4 Ge at 2.460"}, "neighbours_ang": "1 Ge at 2.150, 3 Ge at 2.158", "move_off_the_site_ang": 0.01, "bader_charge_e": -0.3}}], "relaxation_volume_at_the_reference_from_the_cell's_pressure_r2SCAN_ang3": -22.4, "clean_fault_r2SCAN": {"energy_mJ_per_m2": 71.8, "expansion_along_the_normal_ang": 0.043, "volume_for_each_site_ang3": 22.95}, "perfect_crystal_r2SCAN": {"space_group": "Fd-3m (227)", "unstrained_cell_to_which_the_indices_refer": {"a_ang": 5.68, "b_ang": 5.68, "c_ang": 5.68, "alpha": 90.0, "beta": 90.0, "gamma": 90.0}, "bulk_modulus_at_fixed_shape_and_sites_GPa": 73, "unstrained_gap_on_its_own_denser_mesh_eV": 0.37}, "structures_r2SCAN": {"about": "The atoms are those nearest the guest, in Å from it, with z along the fault's normal.", "cell_ang": [[12.049, -6.957, 0.0], [0.0, 13.913, 0.0], [0.0, 0.0, 22.998]], "at_a_height_of_-1.23_ang": ["B 0.000 0.000 0.000", "Ge 0.001 -0.001 2.148", "Ge -1.761 -1.016 -0.722", "Ge -0.001 2.033 -0.722", "Ge 1.761 -1.018 -0.721", "Ge -1.954 1.128 3.211", "Ge -0.001 -2.257 3.211", "Ge 1.955 1.129 3.211", "Ge 1.956 3.411 -0.011", "Ge 3.933 -0.010 -0.009", "Ge -1.977 -3.401 -0.010", "Ge 1.975 -3.402 -0.010", "Ge -3.934 -0.010 -0.010", "Ge -1.959 3.412 -0.010", "Ge 1.968 -1.137 -3.222", "Ge -1.970 -1.137 -3.223", "Ge 0.000 2.274 -3.224", "Ge -0.001 0.000 -4.151"], "at_the_reference": ["B 0.000 0.000 0.000", "Ge -0.001 -0.001 2.150", "Ge -1.762 1.016 -0.720", "Ge 1.762 1.018 -0.720", "Ge -0.001 -2.034 -0.719", "Ge -1.955 -1.129 3.209", "Ge 1.954 -1.129 3.209", "Ge 0.000 2.256 3.209", "Ge 1.974 1.140 -3.196", "Ge 0.000 -2.280 -3.196", "Ge -1.974 1.139 -3.197", "Ge 3.933 0.010 -0.012", "Ge 1.957 -3.412 -0.012", "Ge -1.976 3.400 -0.012", "Ge 1.976 3.402 -0.012", "Ge -3.934 0.009 -0.012", "Ge -1.959 -3.413 -0.012"]}, "notes_on_the_results": {"doubts": ["In HSE06 a structure had a closed gap at its one k-point."]}, "run_times": ["r²SCAN relaxation of the perfect crystal, in VASP (2 atoms): 169 s on 16 vCPUs (AMD EPYC).", "r²SCAN relaxation of a fault, with single points of it and of the perfect crystal, in VASP (14 atoms): 325 s on 32 vCPUs (AMD EPYC).", "a search of a guest's sites and forms on the learned potential PET-MAD (168 atoms): 87 s on 16 vCPUs (AMD EPYC).", "r²SCAN runs of the wide cell without a guest, in VASP, 2 runs (168 atoms): 1,816 to 3,844 s each on 32 vCPUs (AMD EPYC).", "r²SCAN relaxation and single point of a guest at one site, in VASP, 6 runs (168 atoms): 8,574 to 10,741 s each on 32 vCPUs (AMD EPYC, Intel Xeon).", "HSE06 single points on r²SCAN's structures, in VASP, 3 runs (168 atoms): 1,874 to 2,342 s each on 32 vCPUs (AMD EPYC).", "PBEsol search for the perfect crystal's volume, in VASP (2 atoms): 15 s on 16 vCPUs (AMD EPYC).", "PBEsol single points on r²SCAN's structures, in VASP, 3 runs (168 atoms): 4,188 to 5,105 s each on 32 vCPUs (AMD EPYC)."]}